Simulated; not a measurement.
{"series": "Adsorption of OHx on hydroxylated monoclinic ZrO₂(001), with 7.5 bridging OH per nm²", "what_changes": "the number of H", "about": "These values are gathered from the members' own records, and the series may have further members that aren't given here. A pair of members is compared in the methods that have both. The methods disagree on it if two put it in opposite orders, each by more than any stated margin, and it's otherwise too close to tell if one is within that margin. Signs are counted likewise. A percentage is null where the mean size is within the margin. Agreement between methods doesn't show that they're right.", "quantities": [{"quantity": "adsorption energy, in eV", "methods_and_checks": ["Plane-wave PAW DFT, with one adsorbate in a periodic slab's cell. A learned potential proposed the poses, r²SCAN+rVV10 relaxed the best, and the other functionals took its lowest structure, which they relaxed again on metals and left as it was elsewhere, so another form may be lower in them. Each value is for the lowest structure found in which the adsorbate stays whole, counted from the clean slab and the free adsorbate, and is negative for binding. A member that reacted in every start, or in effect in its lowest structure, is missing. Reactions weren't searched for and no barrier was calculated, so a member with no remark on a lower product may be only metastable too. Members can also differ in their cell, as each one's coverage shows, and unlike surfaces in their slab's thickness and in how fully they're ended."], "members": [{"member": "O", "note": "0.9 per nm²; O bonded to the surface's Zr at 2.16 Å, with 1 Zr–O bond of the slab opened, reaching below the outermost atoms; its class is unchecked against measurements", "r²SCAN+rVV10": -2.31, "rev-vdW-DF2": -2.63, "RPBE-D3": -2.12, "HSE06-D3": -2.1, "ωB97M-V": -2.16}, {"member": "OH", "note": "0.9 per nm²; O bonded to the surface's Zr at 2.17 Å, hydrogen-bonded; its class is unchecked against measurements", "r²SCAN+rVV10": -1.43, "rev-vdW-DF2": -1.55, "RPBE-D3": -1.24, "HSE06-D3": -1.16, "ωB97M-V": -1.12}, {"member": "H2O", "note": "0.9 per nm²; O bonded to the surface's Zr at 2.38 Å, hydrogen-bonded; its class is unchecked against measurements", "r²SCAN+rVV10": -0.94, "rev-vdW-DF2": -0.8, "RPBE-D3": -0.69, "HSE06-D3": -0.82, "ωB97M-V": -0.91}], "agreement": {"margin": 0.05, "all methods": {"on_each_member's_sign": {"agree": 3, "disagree": 0}, "on_each_pair's_order": {"agree": 3, "disagree": 0}}, "rev-vdW-DF2 against r²SCAN+rVV10": {"on_each_member's_sign": {"agree": 3, "disagree": 0}, "on_each_pair's_order": {"agree": 3, "disagree": 0}, "mean_difference": -0.1, "mean_absolute_difference_as_percent_of_the_mean_size": 12.4, "mean_absolute_difference_in_changes_between_members_as_percent_of_their_mean_size": 33.6}, "RPBE-D3 against r²SCAN+rVV10": {"on_each_member's_sign": {"agree": 3, "disagree": 0}, "on_each_pair's_order": {"agree": 3, "disagree": 0}, "mean_difference": 0.21, "mean_absolute_difference_as_percent_of_the_mean_size": 13.5, "mean_absolute_difference_in_changes_between_members_as_percent_of_their_mean_size": 4.4}, "HSE06-D3 against r²SCAN+rVV10": {"on_each_member's_sign": {"agree": 3, "disagree": 0}, "on_each_pair's_order": {"agree": 3, "disagree": 0}, "mean_difference": 0.2, "mean_absolute_difference_as_percent_of_the_mean_size": 12.8, "mean_absolute_difference_in_changes_between_members_as_percent_of_their_mean_size": 10.9}, "ωB97M-V against r²SCAN+rVV10": {"on_each_member's_sign": {"agree": 3, "disagree": 0}, "on_each_pair's_order": {"agree": 3, "disagree": 0}, "mean_difference": 0.163, "mean_absolute_difference_as_percent_of_the_mean_size": 10.5, "mean_absolute_difference_in_changes_between_members_as_percent_of_their_mean_size": 20.4}}}]}